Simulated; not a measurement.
{"formula": "DyY3V4O16", "space_group": "C222", "property": "effective masses", "method": {"name": "r²SCAN without spin–orbit coupling or phonons, as the bare bands' conductivity masses, averaged over each edge's carriers at 300 K", "program": "Our DFT code and BoltzTraP2 26.3.1"}, "notes": ["A carrier's mass is the harmonic mean over directions.", "The distance to the next band is the least at one k-point, among the states within 0.1 eV of the edge.", "Real 4f levels, which are left out, can lie within the gap, and then take the place of a band edge.", "The calculated cell is nearly 2 copies of a smaller one. That folds the bands, so the next band can be the same one, brought from another wavevector.", "The remaining notes are on the crystal's structure and ground state.", "Dy is calculated as trivalent, with its 4f electrons held in the core, so their moment and levels are left out. Its PAW file is pslibrary's, regenerated with an added f projector that was set by agreement with VASP.", "The gap in r²SCAN is usually too narrow, but the 4f levels that are left out, above all Pr's and Tb's, can really lie inside a wide gap, and make the real one narrower still."], "caution": "Some of these results are doubtful; see the notes after them.", "structure": {"cell": {"a": 6.28, "b": 10.08, "c": 10.079}, "sites": [["Dy", "2a", 0, 0, 0], ["Y", "2c", 0.5, 0, 0.5], ["Y", "4k", 0.25, 0.25, 0.2498], ["V", "2b", 0, 0.5, 0], ["V", "2d", 0, 0, 0.5], ["V", "4k", 0.25, 0.25, 0.7502], ["O", "8l", 0.0764, 0.1579, 0.8423], ["O", "8l", 0.0763, 0.342, 0.6582], ["O", "8l", 0.1737, 0.0921, 0.408], ["O", "8l", 0.1742, 0.4081, 0.0919]], "relaxed_in": "r²SCAN", "starting_structure": "a guess, made by putting other elements into another crystal's structure, and relaxing or resizing it with learned potentials"}, "values": {"electron_mass_mₑ": 1.2, "electron_masses_by_direction_mₑ": {"along a": 1.0, "along c": 1.4, "along b": 1.4}, "electron_density_of_states_mass_mₑ": 1.2, "effective_density_of_conduction_states_at_300_K_per_cm3": 3.3e+19, "distance_to_the_next_conduction_band_eV": 0.35, "hole_mass_mₑ": 4.2, "hole_masses_by_direction_mₑ": {"along b": 3.5, "along c": 3.5, "along a": 7.0}, "hole_density_of_states_mass_mₑ": 6.1, "effective_density_of_valence_states_at_300_K_per_cm3": 3.7e+20, "distance_to_the_next_valence_band_eV": 0.03}, "ground_state": {"method": "r²SCAN", "program": "our DFT code", "energy_above_hull_meV_per_atom": 0, "magnetic_order_without_4f_moments": "none"}, "notes_on_the_results": {"on_the_method": {"known_error": "We have no test on bands as narrow as its holes', whose masses depend strongly on the functional, and whose real carriers often hop as small polarons."}}, "run_times": {"this_property": ["Our DFT code, r²SCAN single point with band energies, 6 runs (24 atoms, 32 k-points): from 11 s (bands at 25 k-points) to 89 s (bands at 320 k-points) on 16 vCPUs (Intel Xeon), summing to 5.0 min.", "Our DFT code, r²SCAN single point with band energies (24 atoms, 32 k-points, bands at 1 k-point): 16 s on 4 vCPUs (Intel Xeon).", "BoltzTraP2, band interpolation and Boltzmann transport (24 atoms, 10 bands, 508 irreducible k-points): 13 s on 4 vCPUs (Intel Xeon).", "Together these used 81 vCPU-minutes."]}}